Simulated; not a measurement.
{"series": "Adsorption of F on layered materials", "what_changes": "the material", "about": "These values are gathered from the members' own records, and the series may have further members that aren't given here. A pair of members is compared in the methods that have both. The methods disagree on it if two put it in opposite orders, each by more than any stated margin, and it's otherwise too close to tell if one is within that margin. Signs are counted likewise. A percentage is null where the mean size is within the margin. Agreement between methods doesn't show that they're right.", "quantities": [{"quantity": "adsorption energy, in eV", "methods_and_checks": ["Plane-wave PAW DFT, with one adsorbate in a periodic slab's cell. A learned potential proposed the poses, r²SCAN+rVV10 relaxed the best, and the other functionals took its lowest structure, which they relaxed again on metals and left as it was elsewhere, so another form may be lower in them. Each value is for the lowest structure found in which the adsorbate stays whole, counted from the clean slab and the free adsorbate, and is negative for binding. A member that reacted in every start, or in effect in its lowest structure, is missing. Reactions weren't searched for and no barrier was calculated, so a member with no remark on a lower product may be only metastable too. Members can also differ in their cell, as each one's coverage shows, and unlike surfaces in their slab's thickness and in how fully they're ended."], "members": [{"member": "a free sheet of graphene", "note": "0.8 per nm²; F bonded to the surface's C at 1.52 Å; its class is unchecked against measurements", "r²SCAN+rVV10": -1.52, "rev-vdW-DF2": -1.88, "RPBE-D3": -1.53}, {"member": "graphite(0001)", "note": "0.8 per nm²; F bonded to the surface's C at 1.52 Å; its class is unchecked against measurements", "r²SCAN+rVV10": -1.55, "rev-vdW-DF2": -1.9, "RPBE-D3": -1.53}, {"member": "a free monolayer of h-BN", "note": "0.7 per nm²; F bonded to the surface's B at 1.42 Å; its class is unchecked against measurements; its own record has a doubt", "r²SCAN+rVV10": -1.61, "rev-vdW-DF2": -1.96, "RPBE-D3": -1.67, "HSE06-D3": -1.17}, {"member": "a free monolayer of MoS₂", "note": "0.7 per nm²; F bonded to the surface's S at 1.82 Å; its class is unchecked against measurements", "r²SCAN+rVV10": -1.39, "rev-vdW-DF2": -1.72, "RPBE-D3": -1.44, "HSE06-D3": -1.13, "ωB97M-V": -1.0}, {"member": "a free monolayer of MoSe₂", "note": "0.7 per nm²; F bonded to the surface's Se at 1.98 Å; its class is unchecked against measurements", "r²SCAN+rVV10": -1.58, "rev-vdW-DF2": -1.93, "RPBE-D3": -1.67, "HSE06-D3": -1.34, "ωB97M-V": -1.25}, {"member": "a free monolayer of WS₂", "note": "0.7 per nm²; F bonded to the surface's S at 1.87 Å; its class is unchecked against measurements", "r²SCAN+rVV10": -1.32, "rev-vdW-DF2": -1.66, "RPBE-D3": -1.38, "HSE06-D3": -1.05, "ωB97M-V": -0.91}, {"member": "a free monolayer of WSe₂", "note": "0.7 per nm²; F bonded to the surface's Se at 2.01 Å; its class is unchecked against measurements", "r²SCAN+rVV10": -1.52, "rev-vdW-DF2": -1.89, "RPBE-D3": -1.63, "HSE06-D3": -1.27, "ωB97M-V": -1.15}], "agreement": {"margin": 0.05, "all methods": {"on_each_member's_sign": {"agree": 7, "disagree": 0}, "on_each_pair's_order": {"agree": 12, "disagree": 1, "too_close_to_tell": 8}}, "rev-vdW-DF2 against r²SCAN+rVV10": {"on_each_member's_sign": {"agree": 7, "disagree": 0}, "on_each_pair's_order": {"agree": 14, "disagree": 0, "too_close_to_tell": 7}, "mean_difference": -0.35, "mean_absolute_difference_as_percent_of_the_mean_size": 23.4, "mean_absolute_difference_in_changes_between_members_as_percent_of_their_mean_size": 12.5}, "RPBE-D3 against r²SCAN+rVV10": {"on_each_member's_sign": {"agree": 7, "disagree": 0}, "on_each_pair's_order": {"agree": 14, "disagree": 0, "too_close_to_tell": 7}, "mean_difference": -0.0514, "mean_absolute_difference_as_percent_of_the_mean_size": 3.8, "mean_absolute_difference_in_changes_between_members_as_percent_of_their_mean_size": 43.7}, "HSE06-D3 against r²SCAN+rVV10": {"on_each_member's_sign": {"agree": 5, "disagree": 0}, "on_each_pair's_order": {"agree": 7, "disagree": 1, "too_close_to_tell": 2}, "mean_difference": 0.292, "mean_absolute_difference_as_percent_of_the_mean_size": 19.7, "mean_absolute_difference_in_changes_between_members_as_percent_of_their_mean_size": 54.5}, "ωB97M-V against r²SCAN+rVV10": {"on_each_member's_sign": {"agree": 4, "disagree": 0}, "on_each_pair's_order": {"agree": 6, "disagree": 0}, "mean_difference": 0.375, "mean_absolute_difference_as_percent_of_the_mean_size": 25.8, "mean_absolute_difference_in_changes_between_members_as_percent_of_their_mean_size": 28.6}}}]}